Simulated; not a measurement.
{"material": "amorphous Si₁₁Sb₈Se₈₁", "family": "chalcogenide glasses", "design": {"Ge": 0, "As": 0, "Sb": 8, "Si": 11, "Ga": 0, "chalcogens": {"Se": 100}}, "nominal_atomic_percent": {"Si": 11, "Sb": 8, "Se": 81.0}, "method": "One small cell of this glass. Two learned potentials were used, both NEPs fitted to r²SCAN-D3. The second is the first, fitted further with 1,739 structures of Sb with S, Se or Te. The second quenched this cell from the melt, at the density of its own larger glasses. The first's quench, which is also among the runs, only gave the glass's own record its density. r²SCAN-D3 in the DFT code relaxed the atoms without spin, with the volume held, and HSE06 was run on the result. A gap lies between a cell's highest filled and lowest empty levels at Γ. The gap without tail states leaves about four orbitals per hundred atoms out of each band. The formation energy is from the elements' crystals, with no correction. The quench is many orders of magnitude faster than any real melt's, and the glass has no hydrogen or pores, so a deposited film may be denser or lighter. This composition may crystallise or unmix when it is really melted. The potentials' structures are approximate, which can leave the gaps a little too narrow, and the second's haven't been compared with measurements. No glass with Sb and without Ge was compared with measurements.", "check_against_measurements": "None of these values has been checked against measurements.", "atoms_in_the_cell": {"Sb": 6, "Se": 65, "Si": 9}, "shows_crystalline_order": false, "formation_energy_ev_per_atom": -0.109, "r2scan_gap_ev": null, "r2scan_gap_without_tail_states_ev": 1.745, "hse06_gap_ev": null, "hse06_gap_without_tail_states_ev": 2.339, "relaxation": {"converged": true, "largest_force_left_ev_per_angstrom": 0.049}, "structure_from_the_learned_potential": {"cubic_cell_side_angstrom": 13.605, "positions_angstrom": {"Sb": [[2.549, 0.717, 5.929], [5.901, 0.606, 1.702], [7.915, 11.847, 5.51], [8.229, 7.229, 11.195], [1.79, 10.48, 0.012], [0.295, 12.316, 8.819]], "Se": [[3.483, 8.093, 5.823], [9.671, 1.324, 1.575], [13.191, 8.181, 2.22], [7.543, 7.671, 7.382], [4.587, 13.184, 13.257], [10.829, 7.259, 11.015], [13.511, 2.455, 3.966], [3.272, 9.954, 8.857], [11.347, 12.425, 9.609], [11.2, 8.421, 0.911], [12.538, 7.977, 5.998], [4.499, 11.029, 10.555], [5.867, 10.658, 6.626], [3.155, 7.486, 2.082], [13.147, 11.144, 12.458], [8.14, 0.052, 7.417], [3.516, 6.95, 12.338], [12.003, 3.03, 10.484], [1.601, 0.117, 10.568], [2.397, 3.864, 10.772], [5.85, 3.896, 12.126], [1.088, 9.978, 9.739], [4.369, 3.61, 0.349], [5.261, 12.995, 9.584], [10.715, 11.464, 2.305], [12.831, 13.403, 13.026], [12.185, 13.186, 2.9], [7.699, 1.955, 0.398], [7.269, 12.016, 1.861], [12.818, 1.368, 5.945], [11.24, 4.64, 2.141], [7.67, 3.629, 9.478], [8.561, 4.491, 4.091], [5.857, 9.307, 13.382], [9.871, 10.392, 6.464], [13.422, 5.777, 12.974], [8.105, 8.88, 3.665], [10.592, 6.819, 5.329], [0.557, 10.28, 2.323], [9.866, 5.006, 0.266], [11.231, 3.384, 8.302], [12.841, 7.152, 8.138], [3.364, 0.695, 9.108], [5.753, 4.074, 8.246], [5.019, 0.27, 5.17], [2.453, 2.822, 12.881], [12.003, 12.883, 5.226], [9.326, 12.224, 12.468], [1.35, 5.135, 5.8], [8.157, 8.82, 13.292], [10.163, 1.957, 11.435], [4.52, 10.626, 3.204], [0.971, 5.551, 8.071], [2.171, 11.744, 5.784], [2.503, 12.905, 0.665], [6.817, 5.702, 5.122], [13.359, 4.304, 1.206], [7.61, 2.402, 4.528], [3.591, 5.74, 5.576], [6.465, 6.061, 1.521], [1.936, 1.405, 3.445], [7.891, 9.033, 9.298], [9.223, 1.623, 6.071], [9.405, 4.85, 8.36], [4.942, 6.082, 9.173]], "Si": [[4.383, 11.692, 5.24], [4.258, 5.164, 11.139], [9.008, 8.43, 5.764], [11.298, 6.605, 13.128], [4.408, 8.402, 3.768], [11.052, 13.468, 11.608], [4.882, 7.369, 0.539], [6.472, 7.281, 3.486], [9.254, 12.765, 1.09]]}}, "structure_relaxed_by_dft": {"cubic_cell_side_angstrom": 13.605, "positions_angstrom": {"Sb": [[2.251, 0.854, 5.852], [6.273, 0.461, 1.426], [7.632, 11.945, 5.358], [8.116, 7.384, 11.195], [2.052, 10.796, 0.953], [0.751, 12.613, 8.834]], "Se": [[3.611, 8.174, 5.719], [9.89, 1.201, 0.877], [13.479, 8.01, 2.21], [7.423, 7.778, 7.564], [4.39, 13.29, 13.392], [10.696, 7.916, 11.447], [12.923, 2.632, 4.856], [3.33, 9.782, 8.902], [11.811, 12.209, 9.319], [11.164, 8.097, 1.595], [12.296, 8.196, 7.387], [4.28, 10.826, 10.813], [5.555, 11.11, 6.759], [3.194, 7.528, 1.95], [0.14, 10.826, 12.791], [8.238, 0.556, 6.569], [4.37, 7.16, 12.026], [12.433, 2.561, 9.456], [1.882, 0.17, 10.893], [2.207, 4.126, 10.941], [5.656, 3.683, 12.431], [1.044, 10.066, 9.294], [3.966, 3.808, 0.51], [5.392, 12.709, 10.113], [11.255, 11.414, 1.733], [13.191, 13.127, 12.786], [12.475, 13.307, 2.449], [7.868, 1.569, 13.282], [7.706, 11.899, 1.609], [12.548, 0.708, 6.102], [11.11, 4.454, 1.976], [7.699, 3.169, 9.839], [8.531, 4.83, 4.583], [5.847, 9.472, 0.335], [9.496, 10.729, 6.707], [13.33, 5.849, 13.033], [8.206, 8.872, 3.839], [10.855, 7.424, 5.632], [0.551, 10.066, 3.056], [9.782, 5.013, 0.104], [10.725, 2.976, 7.878], [12.534, 6.513, 8.905], [3.7, 0.722, 9.513], [5.922, 3.503, 8.362], [4.602, 0.517, 4.73], [2.242, 2.769, 12.916], [11.558, 12.719, 4.593], [9.592, 11.983, 11.981], [0.708, 5.725, 5.622], [8.053, 8.993, 13.234], [11.244, 1.874, 11.381], [4.635, 10.788, 3.17], [0.496, 4.953, 7.8], [1.955, 11.88, 5.578], [2.503, 13.37, 1.249], [6.575, 5.901, 5.331], [13.075, 3.904, 0.838], [7.55, 2.898, 3.616], [3.011, 5.893, 5.407], [6.633, 6.069, 1.631], [1.257, 1.919, 3.671], [7.816, 9.233, 9.448], [9.021, 1.295, 4.451], [9.429, 4.546, 9.01], [5.067, 5.576, 9.092]], "Si": [[4.186, 11.911, 5.14], [4.291, 5.026, 11.175], [8.949, 8.628, 6.037], [11.238, 6.749, 13.331], [4.44, 8.523, 3.609], [11.429, 13.165, 11.328], [5.041, 7.361, 0.607], [6.494, 7.371, 3.548], [9.611, 12.562, 0.598]]}}, "notes_on_the_results": {"why_null": "Values of r2scan_gap_ev and hse06_gap_ev that aren't known to be sound are left out."}, "run_times": ["the first learned potential's quench at 0.5 K/ps in LAMMPS, 4 melts to a run, 4 runs (400 atoms): 4,888 to 5,799 s each on 4 vCPUs (AMD EPYC).", "the second learned potential's quench at 0.5 K/ps in LAMMPS, 16 melts to a run: 6,863 s on 16 vCPUs (AMD EPYC).", "the second learned potential's quench of small cells in LAMMPS, 6 cells to a run: 97 s on 8 vCPUs (Intel Xeon).", "r²SCAN-D3 relaxation of the atoms in the DFT code, 6 cells to a run: 605 s on 16 vCPUs (Intel Xeon).", "HSE06 single point, 6 cells to a run: 871 s on 16 vCPUs (Intel Xeon).", "r²SCAN-D3 single point, 6 cells to a run: 219 s on 16 vCPUs (Intel Xeon)."]}